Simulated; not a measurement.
{"material": "Pnma SrCO₃(100) on R-3m YOF(0001)", "family": "junctions of semiconductors and insulators", "design": {"substrate": "YOF", "film": "SrCO3", "fit": 1}, "method": "One abrupt interface between two stoichiometric slabs in vacuum, at 0 K, with the film strained to the substrate. Indices are on the axes of each space group's standard setting. Each crystal was relaxed beforehand in r²SCAN+rVV10 in VASP. The learned potential PET-MAD ranked its faces and endings, and with D3 chose the arrangement, and but for magnetic metals and some other magnets set the film's thinning and inner displacements and each slab's far face, which DFT holds as they are. r²SCAN+rVV10 in our DFT code (PAW, 480 eV, dipole correction) relaxed up to 6 Å on each side of the interface, and the same atoms of each slab alone, for up to three pairs of endings. The values are those of the pair with the highest work of separation less the cost of its two cuts, which is the potential's less what the bare slabs gain in DFT. Band edges are those of the unstrained bulk crystals in HSE06, plus any spin–orbit shift from r²SCAN in VASP, lined up by the atoms' potentials in each slab's middle, and followed to the interface along any field there.", "check_against_measurements": {"summary": "The valence offsets were compared with published measurements on 103 pairs, whatever face was measured, and the conduction offsets on 40, many of them derived from measured gaps. They were 0.91 and 0.93 eV off (root mean square). Half of the valence offsets were within 0.38 eV, but 19 missed by over 1 eV, and the worst by 3.9 eV. Sorted afterwards, those with a face that is said to be made neutral by a partly filled plane, or with a warning of a field, did no better than predicting no change, and those with a gap of over 6 eV were about 1.2 eV off. The work and the dipole are unchecked. About a fifth of the library was added after this comparison: most of its magnets, ordered alloys and semimetals, every crystal of over 24 atoms, and those with Pr, Nd or a noble gas.", "properties": {"valence offset": {"bar": "missed, with a mean error in a change of 0.92 eV, against a bar of 0.35 and 1.76 for predicting no change", "least_change_taken_as_resolved": "0.95 eV"}, "conduction offset": {"bar": "missed, with a mean error in a change of 0.70 eV, against a bar of 0.35 and 1.42 for predicting no change", "least_change_taken_as_resolved": "0.95 eV"}}}, "known_limit": "Our DFT code often warns that a k-mesh, which is shifted off Γ, lacks the crystal's symmetry. For 107 bulk crystals with that warning, the HSE06 gaps were within 0.1 eV of VASP's. Its effect on the slabs is untested.", "warnings": ["Nothing tests how far the two crystals would react in time, or whether this interface could be grown. Other faces, endings or oxygen contents can give very different values."], "substrate": {"formula": "YOF", "space_group": "R-3m", "lattice_lengths_A": [3.786, 3.786, 18.832], "face": "(0001)", "cells_in_the_ending": 1, "outer_planes_before_relaxing": "F, Y at 1.0 Å, O at 1.6 Å", "on_the_relaxed_bare_face": "each element's outermost atom lies at a depth of 0.0 Å for F, 1.1 Å for Y and 1.6 Å for O", "hse06_gap_eV": 6.66, "r2scan_rvv10_gap_without_spin_orbit_coupling_eV": 5.47, "spin_orbit_coupling_included": true, "bare_ionisation_energy_eV": 7.54, "bare_electron_affinity_eV": 0.88}, "film": {"formula": "SrCO3", "space_group": "Pnma", "lattice_lengths_A": [5.914, 5.107, 8.407], "face": "(100)", "cells_in_the_ending": 1, "outer_planes_before_relaxing": "CO₃, Sr₂ at 1.0 Å, CO₃ at 1.9 Å, CO₃ at 3.0 Å", "on_the_relaxed_bare_face": "each element's outermost atom lies at a depth of 0.0 Å for O, 0.0 Å for C and 0.8 Å for Sr", "note": "The lattice lengths are the unstrained crystal's, and the bare levels the strained film's.", "hse06_gap_eV": 6.4, "r2scan_rvv10_gap_without_spin_orbit_coupling_eV": 5.05, "spin_orbit_coupling_included": true, "bare_ionisation_energy_eV": 7.22, "bare_electron_affinity_eV": 0.81}, "fit": "2 cells of SrCO₃(100) on 7 of YOF(0001), with [011] along [41-50], in 86.9 Å² and 266 atoms; the film is strained by +3.2% and −1.9% in the plane and −0.7% along its normal", "values": {"valence_offset_eV": -0.26, "conduction_offset_eV": -0.52, "work_of_separation_J_per_m2": 0.55, "shortest_distance_across_A": 2.36, "interface_dipole_eV": -0.58, "alignment": "staggered (type II), with the lower conduction edge in SrCO₃ and the higher valence edge in YOF"}, "standard_errors": {}, "definitions": {"valence_offset_eV": "The film's valence edge less the substrate's.", "conduction_offset_eV": "The film's conduction edge less the substrate's.", "work_of_separation_J_per_m2": "The energy to part the interface into two relaxed slabs, with the film still strained.", "shortest_distance_across_A": "The shortest distance between an atom of the substrate and one of the film.", "interface_dipole_eV": "How far joining raises the film's levels against the substrate's, from where a common vacuum level puts them."}, "search": ["the learned potential PET-MAD, with D3's dispersion, relaxed 32 placings, and has a work of separation of 0.58 J/m² for this one", "YOF ends, before relaxing and in one cell of its face, in F, Y at 1.0 Å, O at 1.6 Å", "SrCO₃ ends, before relaxing and in one cell of its face, in CO₃, Sr₂ at 1.0 Å, CO₃ at 1.9 Å, CO₃ at 3.0 Å"], "other_endings": [], "bonding": "shortest distance across 2.36 Å (C–F, the film's atom first); contacts within 1.17 times their covalent radii and 0.7 Å of both atoms' shortest: O–Y 4.6 per nm² at 2.42–2.66 Å, Sr–F 4.6 per nm² at 2.47–2.66 Å, C–Y 1.2 per nm² at 3.09 Å", "structure": {"cell_A": [[-1.893, 9.836, 0.0], [-7.572, -6.558, 0.0], [0.0, 0.0, 51.84]], "symbols": "F Y O O Y F F Y O O Y F F Y O O Y F F Y O O Y F F Y O O Y F F Y O O Y F F Y O O Y F F Y O O Y F F Y O O Y F F Y O O Y F F Y O O Y F F Y O O Y F F Y O O Y F F Y O O Y F F Y O O Y F F Y O O Y F F Y O O Y F F Y O O Y F F Y O O Y F F Y O O Y F F Y O O Y F C O O O Sr Sr O O O C C O O O Sr Sr O O O C C O O O Sr Sr O O O C C O O O Sr Sr O O O C C O O O Sr Sr O O O C C O O O Sr Sr O O O C C O O O Sr Sr O O O C C O O O Sr Sr O O O C C O O O Sr Sr O O O C C O O O Sr Sr O O O C C O O O Sr Sr O O O C C O O O Sr Sr O O O C C O O O Sr Sr O O O C C O O O Sr Sr O O O C", "substrate_atoms": 126, "positions_from_the_learned_potential_A": [[-3.78, -2.18, 6.65], [-5.68, -1.09, 7.71], [-5.68, -3.28, 8.28], [-5.68, -1.09, 9.97], [-7.57, 0.0, 10.53], [-3.79, -2.19, 11.59], [-3.79, -0.0, 12.94], [-3.79, -2.19, 13.99], [-5.68, -1.09, 14.55], [-3.79, -2.19, 16.26], [-5.68, -1.09, 16.82], [-5.68, -3.28, 17.87], [-5.69, -1.08, 19.22], [-7.54, 0.01, 20.32], [-3.85, -2.17, 20.83], [-3.84, -0.0, 22.6], [-3.91, -2.18, 23.06], [-5.71, -1.36, 24.45], [-5.68, 1.1, 6.65], [-7.57, 2.19, 7.71], [-7.57, 0.0, 8.28], [-7.57, 2.19, 9.97], [-0.0, 0.0, 10.53], [-5.68, 1.09, 11.59], [-5.68, 3.28, 12.94], [-5.68, 1.09, 13.99], [-7.57, 2.19, 14.55], [-5.68, 1.09, 16.26], [-7.57, 2.19, 16.82], [-7.57, 0.0, 17.87], [-7.58, 2.18, 19.24], [-1.91, 9.81, 20.27], [-5.65, 1.13, 20.84], [-5.65, 3.29, 22.57], [-5.65, 1.16, 23.2], [-7.64, 2.27, 24.0], [-1.89, 1.1, 6.65], [-3.79, 2.19, 7.71], [-3.78, 0.0, 8.28], [-3.79, 2.19, 9.97], [-5.68, 3.28, 10.53], [-1.89, 1.09, 11.59], [-1.89, 3.28, 12.94], [-1.89, 1.09, 13.99], [-3.79, 2.19, 14.55], [-1.89, 1.09, 16.26], [-3.79, 2.19, 16.82], [-3.79, 0.0, 17.87], [-3.78, 2.23, 19.24], [-5.65, 3.28, 20.29], [-1.94, 1.03, 20.82], [-1.65, 3.06, 22.57], [-1.92, 1.01, 23.07], [-3.51, 2.32, 24.24], [-3.78, 4.38, 6.65], [-5.68, 5.46, 7.71], [-5.68, 3.28, 8.28], [-5.68, 5.47, 9.97], [-5.68, -3.28, 10.53], [-3.79, 4.37, 11.59], [-3.79, 6.56, 12.94], [-3.79, 4.37, 13.99], [-5.68, 5.46, 14.55], [-3.79, 4.37, 16.26], [-5.68, 5.46, 16.82], [-5.68, 3.28, 17.87], [-5.65, 5.46, 19.27], [-5.71, -3.28, 20.26], [-3.75, 4.38, 20.96], [-3.92, 6.71, 22.59], [-3.9, 4.47, 23.22], [-5.8, 5.57, 24.16], [-7.57, 4.38, 6.65], [-7.57, -4.37, 7.71], [-9.46, 3.28, 8.28], [-7.57, -4.37, 9.97], [-1.89, 3.28, 10.53], [-7.57, 4.37, 11.59], [-5.68, -3.28, 12.94], [-7.57, 4.37, 13.99], [-7.57, -4.37, 14.55], [-7.57, 4.37, 16.26], [-7.57, -4.37, 16.82], [-9.47, 3.28, 17.87], [-7.59, -4.38, 19.27], [-1.87, 3.28, 20.36], [-7.57, 4.34, 20.82], [-5.74, -3.31, 22.5], [-7.57, 4.36, 23.05], [-7.12, -4.73, 24.66], [-7.57, -2.18, 6.65], [-1.89, 5.46, 7.71], [-1.89, 3.28, 8.28], [-1.89, 5.47, 9.97], [-3.79, 6.56, 10.53], [-7.57, -2.19, 11.59], [-7.57, -0.0, 12.94], [-7.57, -2.19, 13.99], [-1.89, 5.46, 14.55], [-7.57, -2.19, 16.26], [-1.89, 5.46, 16.82], [-1.89, 3.28, 17.87], [-1.92, 5.47, 19.27], [-3.78, 6.57, 20.34], [-7.56, -2.15, 20.84], [-7.4, 0.02, 22.62], [-7.54, -2.19, 23.15], [-1.93, 5.44, 23.15], [-1.89, 7.65, 6.65], [-1.89, -1.09, 7.71], [-3.78, 6.56, 8.28], [-1.89, -1.09, 9.97], [-3.79, 0.0, 10.53], [-1.89, 7.65, 11.59], [-1.89, 9.84, 12.94], [-1.89, 7.65, 13.99], [-1.89, -1.09, 14.55], [-1.89, 7.65, 16.26], [-1.89, -1.09, 16.82], [-3.79, 6.56, 17.87], [-1.88, -1.13, 19.25], [-3.83, 0.01, 20.27], [-1.86, 7.63, 20.9], [-0.05, 0.01, 22.53], [-1.85, 7.67, 23.15], [-1.99, -1.08, 24.44], [-1.29, 0.67, 45.16], [-2.55, 0.43, 45.11], [-0.88, 1.89, 45.09], [-0.44, -0.3, 45.19], [-3.07, 2.71, 44.15], [-6.1, -5.26, 44.37], [-1.35, 4.55, 43.4], [-1.77, 6.74, 43.51], [-3.45, 5.28, 43.51], [-2.2, 5.53, 43.45], [-1.26, 0.63, 42.27], [-1.68, -0.58, 42.28], [-7.57, -5.68, 42.26], [-2.11, 1.6, 42.19], [-5.04, 5.0, 41.45], [-7.88, -3.21, 41.34], [-3.05, 6.53, 40.51], [-8.52, -0.76, 40.48], [-2.63, 4.34, 40.48], [-2.21, 5.56, 40.47], [-1.22, 0.57, 39.39], [-2.47, 0.27, 39.39], [-0.85, 1.8, 39.38], [-2.22, 9.46, 39.35], [-3.13, 2.78, 38.47], [-7.86, 4.42, 38.42], [-1.28, 4.54, 37.54], [-1.79, 6.72, 37.51], [-3.42, 5.19, 37.5], [-2.16, 5.48, 37.5], [-1.26, 0.64, 36.46], [-1.63, -0.59, 36.44], [-7.58, -5.62, 36.45], [-2.15, 1.59, 36.41], [-5.03, 4.99, 35.53], [-7.87, -3.21, 35.49], [-3.1, 6.51, 34.61], [-8.53, -0.7, 34.57], [-2.58, 4.33, 34.58], [-2.21, 5.56, 34.56], [-1.22, 0.57, 33.52], [-2.47, 0.27, 33.51], [-0.85, 1.8, 33.51], [-2.22, 9.46, 33.47], [-3.13, 2.78, 32.6], [-7.86, 4.42, 32.55], [-1.28, 4.54, 31.67], [-1.79, 6.72, 31.64], [-3.42, 5.19, 31.63], [-2.16, 5.48, 31.62], [-1.26, 0.63, 30.55], [-1.68, -0.59, 30.53], [-7.57, -5.68, 30.54], [-2.11, 1.6, 30.52], [-5.04, 4.97, 29.66], [-7.89, -3.2, 29.62], [-3.05, 6.53, 28.65], [-8.53, -0.78, 28.66], [-2.65, 4.33, 28.62], [-2.22, 5.54, 28.62], [-1.33, 0.63, 27.57], [-2.58, 0.38, 27.44], [-0.92, 1.85, 27.6], [-0.48, -0.34, 27.62], [-3.31, 2.79, 26.66], [-7.94, 4.44, 26.86], [-1.09, 4.61, 25.52], [-1.77, 6.74, 25.5], [-3.27, 5.1, 25.52], [-2.03, 5.48, 25.5], [-5.08, -2.61, 45.16], [-6.34, -2.85, 45.11], [-4.67, -1.39, 45.09], [-4.23, -3.58, 45.19], [-6.86, -0.56, 44.15], [-2.31, -1.98, 44.37], [-5.13, 1.27, 43.4], [-5.55, 3.46, 43.51], [-7.24, 2.0, 43.51], [-5.98, 2.25, 43.45], [-5.04, -2.65, 42.27], [-5.47, -3.86, 42.28], [-3.79, -2.4, 42.26], [-5.89, -1.67, 42.19], [-8.83, 1.72, 41.45], [-4.09, 0.06, 41.34], [-6.84, 3.25, 40.51], [-4.73, 2.52, 40.48], [-6.42, 1.07, 40.48], [-5.99, 2.28, 40.47], [-5.0, -2.71, 39.39], [-6.26, -3.01, 39.39], [-4.63, -1.48, 39.38], [-6.01, 6.18, 39.35], [-6.91, -0.5, 38.47], [-4.07, 7.7, 38.42], [-5.06, 1.26, 37.54], [-5.58, 3.44, 37.51], [-7.21, 1.91, 37.5], [-5.95, 2.2, 37.5], [-5.05, -2.63, 36.46], [-5.42, -3.87, 36.44], [-3.79, -2.34, 36.45], [-5.93, -1.69, 36.41], [-8.82, 1.71, 35.53], [-4.09, 0.07, 35.49], [-6.88, 3.23, 34.61], [-4.74, 2.58, 34.57], [-6.36, 1.05, 34.58], [-6.0, 2.28, 34.56], [-5.0, -2.71, 33.52], [-6.26, -3.01, 33.51], [-4.63, -1.48, 33.51], [-6.01, 6.18, 33.47], [-6.91, -0.5, 32.6], [-4.07, 7.7, 32.55], [-5.06, 1.26, 31.67], [-5.58, 3.44, 31.64], [-7.21, 1.91, 31.63], [-5.95, 2.2, 31.62], [-5.05, -2.66, 30.55], [-5.47, -3.87, 30.53], [-3.78, -2.42, 30.53], [-5.88, -1.68, 30.53], [-8.81, 1.7, 29.64], [-4.08, 0.06, 29.62], [-6.83, 3.22, 28.95], [-4.74, 2.49, 28.7], [-6.39, 1.02, 28.91], [-6.0, 2.24, 28.83], [-4.97, -2.7, 27.59], [-6.24, -2.93, 27.64], [-4.54, -1.49, 27.52], [-6.03, 6.16, 27.55], [-6.88, -0.51, 26.73], [-4.02, 7.7, 26.67], [-5.52, 1.24, 25.61], [-5.76, 3.43, 25.96], [-7.37, 2.01, 26.55], [-6.24, 2.24, 26.04]], "relaxed_positions_A": [[-3.78, -2.18, 6.65], [-5.68, -1.09, 7.71], [-5.68, -3.28, 8.28], [-5.68, -1.09, 9.97], [-7.57, 0.0, 10.53], [-3.79, -2.19, 11.59], [-3.79, 0.0, 12.94], [-3.79, -2.19, 13.99], [-5.68, -1.09, 14.55], [-3.79, -2.19, 16.26], [-5.68, -1.09, 16.82], [-5.68, -3.28, 17.87], [-5.69, -1.08, 19.2], [-7.54, 0.02, 20.3], [-3.85, -2.17, 20.8], [-3.85, -0.0, 22.59], [-3.91, -2.18, 23.04], [-5.73, -1.38, 24.44], [-5.68, 1.1, 6.65], [-7.57, 2.19, 7.71], [-7.57, 0.0, 8.28], [-7.57, 2.19, 9.97], [-0.0, 0.0, 10.53], [-5.68, 1.09, 11.59], [-5.68, 3.28, 12.94], [-5.68, 1.09, 13.99], [-7.57, 2.19, 14.55], [-5.68, 1.09, 16.26], [-7.57, 2.19, 16.82], [-7.57, 0.0, 17.87], [-7.58, 2.18, 19.22], [-1.91, 9.81, 20.25], [-5.65, 1.14, 20.81], [-5.65, 3.3, 22.54], [-5.65, 1.17, 23.17], [-7.64, 2.28, 23.98], [-1.89, 1.1, 6.65], [-3.79, 2.19, 7.71], [-3.78, 0.0, 8.28], [-3.79, 2.19, 9.97], [-5.68, 3.28, 10.53], [-1.89, 1.09, 11.59], [-1.89, 3.28, 12.94], [-1.89, 1.09, 13.99], [-3.79, 2.19, 14.55], [-1.89, 1.09, 16.26], [-3.79, 2.19, 16.82], [-3.79, 0.0, 17.87], [-3.78, 2.23, 19.22], [-5.64, 3.29, 20.26], [-1.95, 1.03, 20.79], [-1.65, 3.06, 22.54], [-1.92, 1.01, 23.03], [-3.5, 2.33, 24.21], [-3.78, 4.38, 6.65], [-5.68, 5.46, 7.71], [-5.68, 3.28, 8.28], [-5.68, 5.47, 9.97], [-5.68, -3.28, 10.53], [-3.79, 4.37, 11.59], [-3.79, 6.56, 12.94], [-3.79, 4.37, 13.99], [-5.68, 5.46, 14.55], [-3.79, 4.37, 16.26], [-5.68, 5.46, 16.82], [-5.68, 3.28, 17.87], [-5.65, 5.46, 19.24], [-5.71, -3.28, 20.23], [-3.75, 4.39, 20.93], [-3.92, 6.71, 22.57], [-3.9, 4.48, 23.19], [-5.8, 5.57, 24.14], [-7.57, 4.38, 6.65], [-7.57, -4.37, 7.71], [-9.46, 3.28, 8.28], [-7.57, -4.37, 9.97], [-1.89, 3.28, 10.53], [-7.57, 4.37, 11.59], [-5.68, -3.28, 12.94], [-7.57, 4.37, 13.99], [-7.57, -4.37, 14.55], [-7.57, 4.37, 16.26], [-7.57, -4.37, 16.82], [-9.47, 3.28, 17.87], [-7.59, -4.38, 19.24], [-1.87, 3.28, 20.33], [-7.57, 4.35, 20.79], [-5.75, -3.31, 22.47], [-7.57, 4.36, 23.02], [-7.09, -4.75, 24.65], [-7.57, -2.18, 6.65], [-1.89, 5.46, 7.71], [-1.89, 3.28, 8.28], [-1.89, 5.47, 9.97], [-3.79, 6.56, 10.53], [-7.57, -2.19, 11.59], [-7.57, 0.0, 12.94], [-7.57, -2.19, 13.99], [-1.89, 5.46, 14.55], [-7.57, -2.19, 16.26], [-1.89, 5.46, 16.82], [-1.89, 3.28, 17.87], [-1.91, 5.47, 19.24], [-3.78, 6.57, 20.32], [-7.57, -2.14, 20.82], [-7.4, 0.02, 22.6], [-7.55, -2.18, 23.11], [-1.93, 5.44, 23.13], [-1.89, 7.65, 6.65], [-1.89, -1.09, 7.71], [-3.78, 6.56, 8.28], [-1.89, -1.09, 9.97], [-3.79, 0.0, 10.53], [-1.89, 7.65, 11.59], [-1.89, 9.84, 12.94], [-1.89, 7.65, 13.99], [-1.89, -1.09, 14.55], [-1.89, 7.65, 16.26], [-1.89, -1.09, 16.82], [-3.79, 6.56, 17.87], [-1.88, -1.13, 19.23], [-3.83, 0.0, 20.25], [-1.86, 7.63, 20.88], [-0.05, 0.01, 22.5], [-1.85, 7.67, 23.12], [-1.98, -1.07, 24.42], [-1.28, 0.66, 45.13], [-2.55, 0.43, 45.08], [-0.87, 1.88, 45.05], [-0.44, -0.31, 45.16], [-3.06, 2.71, 44.12], [-6.09, -5.26, 44.34], [-1.34, 4.55, 43.37], [-1.76, 6.73, 43.47], [-3.44, 5.27, 43.48], [-2.19, 5.53, 43.42], [-1.25, 0.63, 42.24], [-1.67, -0.58, 42.24], [-7.57, -5.68, 42.23], [-2.1, 1.6, 42.16], [-5.03, 5.0, 41.42], [-7.87, -3.22, 41.31], [-3.04, 6.53, 40.48], [-8.51, -0.76, 40.44], [-2.62, 4.34, 40.45], [-2.2, 5.56, 40.44], [-1.21, 0.56, 39.36], [-2.46, 0.27, 39.35], [-0.84, 1.8, 39.35], [-2.21, 9.45, 39.31], [-3.12, 2.78, 38.43], [-7.85, 4.42, 38.39], [-1.27, 4.54, 37.51], [-1.78, 6.71, 37.47], [-3.41, 5.18, 37.47], [-2.15, 5.48, 37.46], [-1.25, 0.64, 36.42], [-1.62, -0.59, 36.41], [-7.57, -5.62, 36.42], [-2.14, 1.58, 36.38], [-5.02, 4.98, 35.5], [-7.86, -3.21, 35.45], [-3.09, 6.5, 34.57], [-8.52, -0.7, 34.53], [-2.57, 4.32, 34.54], [-2.2, 5.56, 34.53], [-1.21, 0.56, 33.49], [-2.46, 0.27, 33.48], [-0.84, 1.8, 33.48], [-2.21, 9.45, 33.44], [-3.12, 2.78, 32.56], [-7.85, 4.42, 32.52], [-1.27, 4.54, 31.64], [-1.78, 6.71, 31.6], [-3.41, 5.18, 31.6], [-2.15, 5.48, 31.59], [-1.25, 0.62, 30.53], [-1.67, -0.59, 30.51], [-7.56, -5.69, 30.51], [-2.1, 1.6, 30.5], [-5.03, 4.97, 29.62], [-7.88, -3.21, 29.58], [-3.05, 6.52, 28.62], [-8.52, -0.79, 28.62], [-2.65, 4.33, 28.59], [-2.21, 5.54, 28.59], [-1.32, 0.62, 27.54], [-2.58, 0.36, 27.41], [-0.91, 1.84, 27.57], [-0.47, -0.35, 27.58], [-3.31, 2.79, 26.63], [-7.93, 4.43, 26.82], [-1.1, 4.59, 25.51], [-1.75, 6.74, 25.48], [-3.28, 5.12, 25.51], [-2.03, 5.48, 25.49], [-5.07, -2.62, 45.13], [-6.33, -2.85, 45.08], [-4.66, -1.4, 45.05], [-4.22, -3.59, 45.16], [-6.85, -0.57, 44.12], [-2.3, -1.99, 44.34], [-5.12, 1.27, 43.37], [-5.54, 3.45, 43.47], [-7.23, 1.99, 43.48], [-5.97, 2.25, 43.42], [-5.04, -2.65, 42.24], [-5.46, -3.86, 42.24], [-3.78, -2.4, 42.23], [-5.88, -1.68, 42.16], [-8.82, 1.72, 41.42], [-4.08, 0.06, 41.31], [-6.83, 3.25, 40.48], [-4.72, 2.52, 40.44], [-6.41, 1.06, 40.45], [-5.98, 2.28, 40.44], [-4.99, -2.72, 39.36], [-6.25, -3.01, 39.35], [-4.62, -1.48, 39.35], [-6.0, 6.17, 39.31], [-6.9, -0.5, 38.43], [-4.06, 7.7, 38.39], [-5.05, 1.26, 37.51], [-5.57, 3.44, 37.47], [-7.2, 1.91, 37.47], [-5.94, 2.2, 37.46], [-5.04, -2.64, 36.42], [-5.41, -3.87, 36.41], [-3.78, -2.34, 36.42], [-5.92, -1.69, 36.38], [-8.81, 1.7, 35.5], [-4.08, 0.06, 35.45], [-6.87, 3.22, 34.57], [-4.73, 2.58, 34.53], [-6.35, 1.04, 34.54], [-5.99, 2.28, 34.53], [-4.99, -2.72, 33.49], [-6.25, -3.01, 33.48], [-4.62, -1.48, 33.48], [-6.0, 6.17, 33.44], [-6.9, -0.5, 32.56], [-4.06, 7.7, 32.52], [-5.05, 1.26, 31.64], [-5.57, 3.44, 31.6], [-7.2, 1.91, 31.6], [-5.94, 2.2, 31.59], [-5.04, -2.66, 30.53], [-5.46, -3.87, 30.51], [-3.77, -2.42, 30.52], [-5.88, -1.68, 30.51], [-8.79, 1.69, 29.59], [-4.07, 0.05, 29.58], [-6.81, 3.22, 28.91], [-4.72, 2.49, 28.67], [-6.37, 1.02, 28.88], [-5.98, 2.24, 28.8], [-4.97, -2.71, 27.58], [-6.23, -2.94, 27.63], [-4.53, -1.5, 27.52], [-6.02, 6.15, 27.53], [-6.87, -0.53, 26.69], [-4.01, 7.68, 26.63], [-5.5, 1.23, 25.58], [-5.76, 3.42, 25.93], [-7.36, 1.99, 26.53], [-6.23, 2.23, 26.01]], "largest_force_eV_per_A": 0.03}, "run_times": ["structure search with the learned potential PET-MAD and D3 (266 atoms): 1,670 s on 16 vCPUs (AMD EPYC).", "r²SCAN+rVV10 potentials and edges of a bulk crystal in our DFT code, 2 runs (6 to 20 atoms): 7 to 11 s each on 16 vCPUs (AMD EPYC).", "HSE06 band edges of a bulk crystal in our DFT code, 2 runs (6 to 20 atoms): 9 s each on 16 vCPUs (AMD EPYC).", "r²SCAN+rVV10 relaxation of a slab in our DFT code, 3 runs (126 to 266 atoms): 95 to 760 s each on 16 vCPUs (AMD EPYC, Intel Xeon).", "r²SCAN+rVV10 single point of a slab in our DFT code (266 atoms): 314 s on 60 vCPUs (Intel Xeon).", "r²SCAN+rVV10 single point of a slab in our DFT code, 2 runs (126 to 140 atoms): 135 to 181 s each on 16 vCPUs (AMD EPYC)."]}